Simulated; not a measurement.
{"property": "nucleation of a metal on a surface: a small cluster, flat against heaped", "metal": "Fe", "atoms": 6, "substrate": "monolayer h-BN", "series": ["Fe clusters on monolayer h-BN, by the number of atoms", "Clusters of 6 atoms on monolayer h-BN, by the metal", "Clusters of 6 Fe atoms, by the substrate"], "slab": "It's one free-standing layer. Its cell has 50 atoms.", "method": "Plane-wave PAW DFT, with a dipole correction, a 2×2 k-mesh and 0.03 eV of Gaussian smearing, from which the energies are extrapolated to none. r²SCAN+rVV10 (cutoff 510 eV) chose the structures. PBEsol (510 eV) and rev-vdW-DF2 (510 eV) relaxed those again wherever they give a value, with no wider search. Each of these has its own lattice constant. HSE06+D3(BJ) (510 eV) gives single points on r²SCAN+rVV10's structures. In the DFT code each final energy had a search for lower electronic states with collinear spins, which doesn't try every magnetic order. There is no spin–orbit, zero-point or thermal term, and no vibrations were calculated. The free atom is in each method's lowest state, which needn't be the real atom's.", "search": "The learned potentials PET-MAD-S v1.6.0 and PET-OMat-S v1.0.0 (with D3) and a third one relaxed 510 random, grown and altered starts, and any that split or came within 4.3 Å of its periodic image was dropped. r²SCAN+rVV10 at 450 eV on a 1×1 k-mesh shifted off Γ began to relax 17 of their low structures, and went on with 7, of which 2 had the full settings. A potential also chose some of the relaxations' steps, but every structure here ends on DFT's own forces (at most 0.06 eV/Å, or 0.08 in the other relaxed methods). In PBEsol the lone adatom is a lower one, at another site or spin than the one that is printed, from a separate search for its diffusion in the same cell. The clusters had no such search, so that is left out of the agreement on the binding's sign.", "definitions": "A cluster is heaped if an atom sits on top of others, or stands over 1.2 Å above one and clearly further from the slab, so an upright one counts. Any other is called flat, and can be tilted, puckered or even three-dimensional. Either may be a saddle. One under which a bond of the slab has parted counts apart, as reacted. Reactions, alloying and defects weren't searched for. But for their difference, the energies are of the lower of flat and heaped, and a positive binding is a gain.", "known_errors": "This method missed our own marks against measurements. In r²SCAN+rVV10, dimers' binding on metals had a median error of 47% (0.09 eV; always guessing the measured median gives 34%), too strong in 6 of 14, with the right sign in 10 of 11 changes over 0.1 eV. Lone atoms' binding, nearly all on metals, had a median error of 26% (0.53 eV; always guessing the measured median gives 15%), too strong in 21 of 26, with the right sign in 48 of 62 changes over 0.1 eV. Whether the flat cluster of six is the lower gave the observed wetting in 50 of 59 pairs, and wrongly said 'wets' in 9 and 'does not wet' in 0, while guessing that metals alone are wetted gets 50. No nitride, silica or passivated face was among these. A search of twice the effort from another seed, on 25 random pairs of this sort, ended over 0.1 eV lower for 8 of 129 structures and as much higher for 1 (by at most 1.2 eV, or 11% of that one's binding against free atoms). It found 6 forms that the first hadn't, and missed 3. With a denser mesh (and a metal one layer thicker) or a wider sheet, the binding per atom of 12 clusters of four against free atoms moved by at most 0.09 eV (2%). Heaped less flat moved by at most 0.11 eV (10% of its mean size), but for one case whose new search missed the lowest heap, by 2.0 eV.", "doubts": ["Some of these results are doubtful; see the notes after them."], "energies_eV": {"heaped less flat, for the whole cluster (positive if flat is lower)": {"r²SCAN+rVV10": -2.21, "PBEsol": -1.82, "rev-vdW-DF2": -1.87, "HSE06+D3(BJ)": -1.66}, "binding per atom, against lone adatoms": {"r²SCAN+rVV10": 2.18, "PBEsol": 2.7, "HSE06+D3(BJ)": 1.54}, "binding of the last atom, against a lone adatom": {"r²SCAN+rVV10": 3.17, "PBEsol": 3.98}, "energy per atom over the bulk metal": {"r²SCAN+rVV10": 2.32, "PBEsol": 2.39, "rev-vdW-DF2": 2.23}, "binding per atom, against free atoms": {"r²SCAN+rVV10": 2.57, "PBEsol": 3.27, "rev-vdW-DF2": 2.8, "HSE06+D3(BJ)": 1.58}, "binding against two clusters, of 4 and 2 atoms": {"r²SCAN+rVV10": 4.55, "PBEsol": 5.07, "rev-vdW-DF2": 4.58, "HSE06+D3(BJ)": 3.39}, "binding against two clusters, of 3 and 3 atoms": {"r²SCAN+rVV10": 4.98, "PBEsol": 4.51, "rev-vdW-DF2": 4.81}}, "agreement_on_the_sign": {"heaped less flat, for the whole cluster (positive if flat is lower)": "all 4 methods agree", "binding per atom, against lone adatoms": "all 3 methods agree"}, "structures_in_r²SCAN+rVV10": {"surface_cell_ang": [[12.5, 0.0], [6.25, 10.82]], "flat": {"shape": "planar", "raised_atoms": 0, "distances_between_neighbours_ang": [2.26, 2.26, 2.26, 2.27, 2.31, 2.37, 2.42, 2.43, 2.44], "each_atom's_nearest_in_the_slab_ang": ["N 2.27, B 2.48", "N 2.46, B 2.54", "N 2.04", "N 2.21, B 2.43", "N 2.19, B 2.49, B 2.50", "N 2.39, B 2.46"], "heights_over_the_clean_slab's_highest_atom_but_H_ang": [2.44, 2.54, 2.19, 2.33, 2.33], "largest_move_of_a_slab_atom_but_H_ang": 0.35, "bader_charge_e": 0.88, "atoms'_Hirshfeld_moments_muB": [3.2, 3.3, 2.3, 3.1, 3.2, 3.1], "moment_of_the_cell_muB": 18.0, "highest_filled_and_lowest_empty_level_on_the_mesh_from_the_vacuum_eV": [-3.69, -3.16], "binding_within_the_cluster_lifted_off_and_frozen_eV": 11.52, "binding_of_that_frozen_cluster_to_the_slab_eV": 1.69, "distance_to_its_periodic_image_ang": 7.8, "atoms_from_its_middle_ang": ["Fe 2.22 -0.37 0.05", "Fe 0.94 1.62 0.15", "Fe -0.20 -0.36 -0.20", "Fe -2.46 -0.32 -0.06", "Fe -1.47 1.71 -0.06", "Fe 0.97 -2.27 0.12"], "nearest_slab_atoms_ang": ["N -0.16 -0.35 -2.24", "N -1.43 1.84 -2.25", "N -2.69 -0.36 -2.26", "N 2.36 -0.35 -2.22", "B 1.09 -1.09 -2.04", "N 1.09 -2.55 -2.25", "B -1.42 -1.10 -2.12", "B -0.16 1.11 -2.09", "N 1.10 1.84 -2.30", "B -2.69 1.10 -2.16", "B 2.35 1.11 -2.29", "B -1.42 3.27 -2.39", "B -3.93 -1.08 -2.39", "B 3.60 -1.08 -2.36", "B -0.18 -3.25 -2.38", "B 2.34 -3.25 -2.36", "B 1.09 3.27 -2.42", "N -1.42 -2.54 -2.37", "N -3.93 1.82 -2.34"]}, "heaped": {"shape": "three-dimensional", "raised_atoms": 3, "distances_between_neighbours_ang": [2.3, 2.3, 2.3, 2.31, 2.33, 2.34, 2.34, 2.34, 2.41, 2.41, 2.57, 2.59, 3.01], "each_atom's_nearest_in_the_slab_ang": ["B 3.90", "N 2.11", "B 3.92", "N 2.12, B 2.43", "N 2.13", "B 3.86"], "heights_over_the_clean_slab's_highest_atom_but_H_ang": [4.18, 2.34, 4.19, 2.28, 2.29, 4.13], "bader_charge_e": 0.5, "atoms'_Hirshfeld_moments_muB": [3.2, 2.7, 3.2, 2.9, 2.9, 3.2], "moment_of_the_cell_muB": 18.0, "highest_filled_and_lowest_empty_level_on_the_mesh_from_the_vacuum_eV": [-3.66, -3.04], "binding_within_the_cluster_lifted_off_and_frozen_eV": 14.39, "binding_of_that_frozen_cluster_to_the_slab_eV": 1.02, "distance_to_its_periodic_image_ang": 9.9, "atoms_from_its_middle_ang": ["Fe 0.00 -1.48 0.95", "Fe -1.05 -0.60 -0.90", "Fe -1.28 0.75 0.96", "Fe 1.28 -0.76 -0.96", "Fe 0.00 1.49 -0.94", "Fe 1.05 0.60 0.90"], "nearest_slab_atoms_ang": ["N -1.21 -0.68 -3.01", "N 1.33 -0.69 -3.07", "N 0.06 1.51 -3.07", "B 0.06 -1.43 -2.95", "B -1.22 0.79 -2.96", "B 1.33 0.78 -2.94", "B 2.58 -1.41 -3.22", "B 0.06 2.95 -3.21", "B -2.46 -1.41 -3.16", "N 0.06 -2.86 -3.20", "N -2.45 1.50 -3.20", "N 2.56 -2.85 -3.26", "N -1.19 3.66 -3.26", "N 2.57 1.50 -3.16"]}}, "states_in_HSE06+D3(BJ)": {"flat": {"moment_of_the_cell_muB": 18.0, "highest_filled_and_lowest_empty_level_on_the_mesh_from_the_vacuum_eV": [-4.06, -2.82]}, "heaped": {"moment_of_the_cell_muB": 20.0, "highest_filled_and_lowest_empty_level_on_the_mesh_from_the_vacuum_eV": [-3.98, -2.86]}, "clean slab": {"band_edges_from_the_vacuum_on_a_3x3_mesh_through_Gamma_eV": [-6.57, -0.9]}, "D3's_part_of_heaped_less_flat_which_can_jump_with_coordination_eV": 0.57}, "lone_adatom": {"binding_against_the_free_atom_eV": {"r²SCAN+rVV10": 0.39, "PBEsol": 0.57, "HSE06+D3(BJ)": 0.04}, "in_r²SCAN+rVV10": {"each_atom's_nearest_in_the_slab_ang": ["N 2.26"], "heights_over_the_clean_slab's_highest_atom_but_H_ang": [2.41], "largest_move_of_a_slab_atom_but_H_ang": 0.15, "bader_charge_e": 0.06, "atoms'_Hirshfeld_moments_muB": [3.9], "moment_of_the_cell_muB": 4.0, "highest_filled_and_lowest_empty_level_on_the_mesh_from_the_vacuum_eV": [-4.01, -2.47]}}, "free_atom's_unpaired_electrons": {"r²SCAN+rVV10": 4.0, "PBEsol": 4.0, "rev-vdW-DF2": 4.0, "HSE06+D3(BJ)": 4.0}, "bulk_metal_cohesive_energy_eV": {"r²SCAN+rVV10": 4.88, "PBEsol": 5.66, "rev-vdW-DF2": 5.03}, "clean_slab_in_r²SCAN+rVV10": {"band_edges_from_the_vacuum_on_a_3x3_mesh_through_Gamma_eV": [-6.04, -0.84]}, "other_runs": "Those of the lone adatom, the clean slab and the other references are in this pair's record of two atoms, and each smaller cluster's in its own.", "notes_on_the_results": {"doubts": ["The program questioned the state or energy of the lone adatom in HSE06+D3(BJ) (dispersion_reference_change), the flat cluster in HSE06+D3(BJ) (lost_charge_order) and the heaped cluster in HSE06+D3(BJ) (dispersion_reference_change)."]}, "run_times": ["relaxations with a learned potential, and not DFT, 4 runs (56 atoms): 2 to 27 s each on one shared H100.", "search for a cluster's structures on the learned potential PET-MAD-S v1.6.0 (56 atoms): 431 s on 8 vCPUs (AMD EPYC).", "search for a cluster's structures on the learned potential PET-OMat-S v1.0.0 (56 atoms): 391 s on 8 vCPUs (AMD EPYC).", "r²SCAN+rVV10 points of a first look at a cluster (first steps chosen on PET-MAD-S v1.6.0, corrected to them), in the DFT code, 7 runs (56 atoms): 62 to 249 s each on 8 vCPUs (AMD EPYC, Intel Xeon).", "r²SCAN+rVV10 points of a first look at a cluster (first steps chosen on PET-OMat-S v1.0.0, corrected to them), in the DFT code, 7 runs (56 atoms): 60 to 427 s each on 8 vCPUs (AMD EPYC, Intel Xeon).", "r²SCAN+rVV10 points of a first look at a cluster, in the DFT code, 3 runs (56 atoms): 45 to 112 s each on 8 vCPUs (AMD EPYC, Intel Xeon).", "r²SCAN+rVV10 points that relax a cluster (first steps chosen on PET-MAD-S v1.6.0, corrected to them), in the DFT code, 2 runs (56 atoms): 207 to 973 s each on 8 vCPUs (Intel Xeon).", "r²SCAN+rVV10 points that relax a cluster (first steps chosen on PET-OMat-S v1.0.0, corrected to them), in the DFT code, 3 runs (56 atoms): 49 to 384 s each on 8 vCPUs (AMD EPYC).", "r²SCAN+rVV10 points that relax a cluster, in the DFT code, 2 runs (56 atoms): 76 to 385 s each on 8 vCPUs (AMD EPYC, Intel Xeon).", "r²SCAN+rVV10 points that relax a cluster, with the search for lower states (first steps chosen on PET-MAD-S v1.6.0, corrected to them), in the DFT code (56 atoms): 1,160 s on 16 vCPUs (Intel Xeon).", "r²SCAN+rVV10 points that relax a cluster, with the search for lower states, in the DFT code (56 atoms): 442 s on 16 vCPUs (AMD EPYC).", "PBEsol points that relax a cluster, with the search for lower states (first steps chosen on PET-MAD-S v1.6.0, corrected to them), in the DFT code (56 atoms): 226 s on 16 vCPUs (AMD EPYC).", "rev-vdW-DF2 points that relax a cluster, with the search for lower states (first steps chosen on PET-MAD-S v1.6.0, corrected to them), in the DFT code (56 atoms): 262 s on 16 vCPUs (AMD EPYC).", "HSE06+D3(BJ) single point of a cluster on its slab, with the search for lower states, in the DFT code, 2 runs (56 atoms): 2,735 to 4,358 s each on 32 vCPUs (AMD EPYC, AMD EPYC 9755).", "r²SCAN+rVV10 single points of a cluster lifted off its slab, with the search for lower states, in the DFT code, 2 runs (6 atoms): 253 to 664 s each on 8 vCPUs (AMD EPYC, AMD EPYC 9755).", "PBEsol points that relax a cluster, with the search for lower states, in the DFT code (56 atoms): 215 s on 16 vCPUs (AMD EPYC).", "rev-vdW-DF2 points that relax a cluster, with the search for lower states, in the DFT code (56 atoms): 244 s on 16 vCPUs (AMD EPYC)."]}